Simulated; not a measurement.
{"formula": "Sr2Sb2O5", "space_group": "Pnma", "property": "orbital make-up of the electronic states", "method": {"name": "r²SCAN, with Löwdin's projections of the states", "program": "our DFT code", "known_error": "In our tests on 61 crystals, our DFT code and VASP agreed within 0.05 eV on a centre and 1 point on a share nine times in ten, but another choice of orbitals often changes a share by 10 to 60% of itself, and typically moves a centre by 0.1 eV, or by 0.3 for an early metal's d and 0.7 for a metal's p."}, "notes": ["Our DFT code projects the states on free atoms' orbitals, made orthogonal by Löwdin's method, and our own script averages over energy, so counts and shares are approximate.", "A shell's centre is the mean energy of the middle 80% of its filled states, over all its element's atoms, and its marks are the means around their 10% and 90% points. Its count includes its share of the bonds, so a formally empty shell has one too.", "What a shell has below the lowest energy that is counted, as in the 2s bands of N, O and F, is left out, so its count can be short.", "Energies are from the valence-band top, and states are counted down to −12 eV, or −17 for Sb 5s. A shell may have gaps between its marks, so its centre is a mean and needn't be a level. Weight in a distant band can pull a mark far out, and the centre too.", "The shares of the highest filled and the lowest empty state are means over any states that are degenerate with them. Those within 0.3 eV can differ, since a flatter band nearby can outweigh that state.", "The rest of the states lies in shells that aren't named, such as most elements' outer s, or in no orbital, as between the atoms. Most metals' empty p shells aren't projected on, so their neighbours' counts and shares take in part of that weight.", "The empty d shell of Sr is projected on for the shares, and not for the counts.", "The d shell of Sr is wide enough to take in part of the neighbours' states, so its weight in the filled states can be too high.", "These states are calculated without spin–orbit coupling, which would split Sb 5p.", "The remaining notes are on the crystal's structure and ground state.", "The gap in r²SCAN is typically 20 to 30% too narrow, by our tests."], "values": {"filled_shells": {"Sb 5s": {"electrons_per_atom": 1.4, "centre_eV": -6.43, "lower_mark_eV": -9.0, "upper_mark_eV": -0.8}, "Sb 5p": {"electrons_per_atom": 1.7, "centre_eV": -3.51, "lower_mark_eV": -5.4, "upper_mark_eV": -0.8}, "O 2p": {"electrons_per_atom": 5.1, "centre_eV": -2.64, "lower_mark_eV": -5.3, "upper_mark_eV": -1.3}}, "shares_within_0.3_eV_of_the_valence_band_top_percent": {"O 2p": 47, "Sb 5p": 26, "Sb 5s": 22, "Sr 4d": 3, "the rest": 2}, "shares_within_0.3_eV_of_the_conduction_band_bottom_percent": {"Sb 5p": 57, "O 2p": 18, "Sr 4d": 5, "Sb 5s": 2, "the rest": 17}, "shares_of_the_highest_filled_state_percent": {"O 2p": 44, "Sb 5p": 26, "Sb 5s": 25, "Sr 4d": 2, "the rest": 2}, "shares_of_the_lowest_empty_state_percent": {"Sb 5p": 58, "O 2p": 17, "Sr 4d": 6, "Sb 5s": 2, "the rest": 17}}, "structure": {"cell": {"a": 14.174, "b": 6.091, "c": 7.637}, "sites": [["Sr", "4c", 0.0616, 0.25, 0.1245], ["Sr", "4c", 0.0702, 0.25, 0.6261], ["Sb", "4c", 0.3154, 0.25, 0.3777], ["Sb", "4c", 0.3207, 0.25, 0.8765], ["O", "4c", 0.2724, 0.25, 0.6286], ["O", "8d", 0.0864, 0.5181, 0.3693], ["O", "8d", 0.0915, 0.5183, 0.8806]], "relaxed_in": "r²SCAN", "starting_structure": "a guess, made by putting other elements into another crystal's structure, and relaxing or resizing it with learned potentials"}, "ground_state": {"method": "r²SCAN", "program": "our DFT code", "energy_above_hull_meV_per_atom": 0, "magnetic_order": "none"}, "run_times": {"this_property": ["Our DFT code, r²SCAN single point with density of states, 2 runs (36 atoms, 48 k-points, 288-point k-mesh for the density of states): 82 to 99 s each on 16 vCPUs (AMD EPYC).", "Of these, the runs added for the analysis of the shells (methods run: r²SCAN) used 26 vCPU-minutes.", "Of these, the runs added for the analysis of the band edges (methods run: r²SCAN) used 22 vCPU-minutes.", "A calculation may also rest on runs that weren't added for it."]}}